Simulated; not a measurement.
{"material": "Pbam Pb₃O₄(110) on P6₃/mmc BN(0001)", "family": "junctions of semiconductors and insulators", "design": {"substrate": "BN", "film": "Pb3O4", "fit": 1}, "method": "One abrupt interface between two stoichiometric slabs in vacuum, at 0 K, with the film strained to the substrate. Indices are on the axes of each space group's standard setting. Each crystal was relaxed beforehand in r²SCAN+rVV10 in VASP. The learned potential PET-MAD ranked its faces and endings, and with D3 chose the arrangement, and but for magnetic metals and some other magnets set the film's thinning and inner displacements and each slab's far face, which DFT holds as they are. r²SCAN+rVV10 in our DFT code (PAW, 480 eV, dipole correction) relaxed up to 6 Å on each side of the interface, and the same atoms of each slab alone, for up to three pairs of endings. The values are those of the pair with the highest work of separation less the cost of its two cuts, which is the potential's less what the bare slabs gain in DFT. Band edges are those of the unstrained bulk crystals in HSE06, plus any spin–orbit shift from r²SCAN in VASP, lined up by the atoms' potentials in each slab's middle, and followed to the interface along any field there.", "check_against_measurements": {"summary": "The valence offsets were compared with published measurements on 103 pairs, whatever face was measured, and the conduction offsets on 40, many of them derived from measured gaps. They were 0.91 and 0.93 eV off (root mean square). Half of the valence offsets were within 0.38 eV, but 19 missed by over 1 eV, and the worst by 3.9 eV. Sorted afterwards, those with a face that is said to be made neutral by a partly filled plane, or with a warning of a field, did no better than predicting no change, and those with a gap of over 6 eV were about 1.2 eV off. The work and the dipole are unchecked. About a fifth of the library was added after this comparison: most of its magnets, ordered alloys and semimetals, every crystal of over 24 atoms, and those with Pr, Nd or a noble gas.", "properties": {"valence offset": {"bar": "missed, with a mean error in a change of 0.92 eV, against a bar of 0.35 and 1.76 for predicting no change", "least_change_taken_as_resolved": "0.95 eV"}, "conduction offset": {"bar": "missed, with a mean error in a change of 0.70 eV, against a bar of 0.35 and 1.42 for predicting no change", "least_change_taken_as_resolved": "0.95 eV"}}}, "warnings": ["Nothing tests how far the two crystals would react in time, or whether this interface could be grown. Other faces, endings or oxygen contents can give very different values."], "substrate": {"formula": "BN", "space_group": "P6_3/mmc", "lattice_lengths_A": [2.502, 2.502, 6.471], "face": "(0001)", "cells_in_the_ending": 1, "outer_planes_before_relaxing": "BN, BN at 3.2 Å", "on_the_relaxed_bare_face": "each element's outermost atom lies at a depth of 0.0 Å for B and 0.0 Å for N", "hse06_gap_eV": 5.52, "r2scan_rvv10_gap_without_spin_orbit_coupling_eV": 4.72, "spin_orbit_coupling_included": false, "bare_ionisation_energy_eV": 6.58, "bare_electron_affinity_eV": 1.07}, "film": {"formula": "Pb3O4", "space_group": "Pbam", "lattice_lengths_A": [6.808, 9.883, 3.439], "face": "(110)", "cells_in_the_ending": 1, "outer_planes_before_relaxing": "Pb₂O, O at 0.5 Å, O₂ at 1.6 Å, Pb₂O at 2.0 Å", "on_the_relaxed_bare_face": "each element's outermost atom lies at a depth of 0.0 Å for O and 0.1 Å for Pb", "note": "The lattice lengths are the unstrained crystal's, and the bare levels the strained film's.", "hse06_gap_eV": 1.74, "r2scan_rvv10_gap_without_spin_orbit_coupling_eV": 1.23, "spin_orbit_coupling_included": true, "bare_ionisation_energy_eV": 5.49, "bare_electron_affinity_eV": 3.75}, "fit": "2 cells of Pb₃O₄(110) on 14 of BN(0001), with [001] along [5-4-10], in 75.9 Å² and 280 atoms; the film is strained by −3.8% and −4.5% in the plane and +3.8% along its normal", "values": {"valence_offset_eV": 1.32, "conduction_offset_eV": -2.45, "work_of_separation_J_per_m2": 0.31, "shortest_distance_across_A": 3.15, "interface_dipole_eV": 0.23, "alignment": "straddling (type I), with the lower conduction edge in Pb₃O₄ and the higher valence edge in Pb₃O₄"}, "standard_errors": {}, "definitions": {"valence_offset_eV": "The film's valence edge less the substrate's.", "conduction_offset_eV": "The film's conduction edge less the substrate's.", "work_of_separation_J_per_m2": "The energy to part the interface into two relaxed slabs, with the film still strained.", "shortest_distance_across_A": "The shortest distance between an atom of the substrate and one of the film.", "interface_dipole_eV": "How far joining raises the film's levels against the substrate's, from where a common vacuum level puts them."}, "search": ["the learned potential PET-MAD, with D3's dispersion, relaxed 32 placings, and has a work of separation of 0.33 J/m² for this one", "BN ends, before relaxing and in one cell of its face, in BN, BN at 3.2 Å", "Pb₃O₄ ends, before relaxing and in one cell of its face, in Pb₂O, O at 0.5 Å, O₂ at 1.6 Å, Pb₂O at 2.0 Å"], "other_endings": [], "bonding": "shortest distance across 3.15 Å (O–B, the film's atom first); contacts within 1.17 times their covalent radii and 0.7 Å of both atoms' shortest: none", "structure": {"cell_A": [[-1.251, 6.501, 0.0], [-11.26, -2.167, 0.0], [0.0, 0.0, 56.0]], "symbols": "B N B N B N B N B N B N B N B N B N B N B N B N B N B N B N B N B N B N B N B N B N B N B N B N B N B N B N B N B N B N B N B N B N B N B N B N B N B N B N B N B N B N B N B N B N B N B N B N B N B N B N B N B N B N B N B N B N B N B N B N B N B N B N B N B N B N B N B N B N B N B N B N B N B N B N B N B N B N B N B N B N B N B N B N O Pb Pb O O O Pb Pb O O O Pb Pb O O Pb Pb O O O Pb Pb O O O Pb Pb O O Pb Pb O O O Pb Pb O O O Pb Pb O O Pb Pb O O O Pb Pb O O O Pb Pb O O Pb Pb O O O Pb Pb O O O Pb Pb O O Pb Pb O O O Pb Pb O O O Pb Pb O O Pb Pb O O O Pb Pb O O O Pb Pb O O Pb Pb O O O Pb Pb O O O Pb Pb O", "substrate_atoms": 168, "positions_from_the_learned_potential_A": [[-9.99, 1.44, 7.48], [-8.74, 0.72, 7.48], [-8.77, 0.71, 10.8], [-10.02, 1.44, 10.8], [-10.01, 1.44, 14.17], [-8.76, 0.72, 14.17], [-8.76, 0.72, 17.4], [-10.01, 1.44, 17.4], [-10.0, 1.45, 20.75], [-8.75, 0.72, 20.76], [-8.75, 0.73, 24.15], [-10.0, 1.45, 24.12], [-11.24, 3.61, 7.48], [-9.99, 2.89, 7.48], [-10.02, 2.88, 10.8], [-11.27, 3.6, 10.8], [-11.26, 3.61, 14.17], [-10.01, 2.89, 14.17], [-10.01, 2.89, 17.4], [-11.26, 3.61, 17.4], [-11.25, 3.61, 20.75], [-10.0, 2.89, 20.75], [-10.0, 2.9, 24.11], [-11.25, 3.62, 24.07], [-7.49, 1.44, 7.48], [-6.24, 0.72, 7.48], [-6.27, 0.71, 10.8], [-7.52, 1.44, 10.8], [-7.51, 1.44, 14.17], [-6.26, 0.72, 14.17], [-6.26, 0.72, 17.4], [-7.51, 1.44, 17.4], [-7.5, 1.44, 20.77], [-6.24, 0.72, 20.77], [-6.25, 0.73, 24.18], [-7.5, 1.45, 24.17], [-8.74, 3.61, 7.48], [-7.49, 2.89, 7.48], [-7.52, 2.88, 10.8], [-8.77, 3.6, 10.8], [-8.76, 3.61, 14.17], [-7.51, 2.89, 14.17], [-7.51, 2.89, 17.4], [-8.76, 3.61, 17.4], [-8.75, 3.61, 20.76], [-7.5, 2.89, 20.77], [-7.5, 2.9, 24.16], [-8.75, 3.62, 24.14], [-8.74, -0.72, 7.48], [-8.74, 5.06, 7.48], [-8.77, 5.05, 10.8], [-8.77, -0.73, 10.8], [-8.76, -0.72, 14.17], [-7.51, -1.44, 14.17], [-7.51, -1.44, 17.4], [-8.76, -0.72, 17.4], [-8.75, -0.72, 20.76], [-8.75, 5.06, 20.76], [-7.5, -1.44, 24.16], [-8.75, -0.71, 24.13], [-4.99, 1.44, 7.48], [-3.74, 0.72, 7.48], [-3.76, 0.71, 10.8], [-5.01, 1.44, 10.8], [-5.0, 1.44, 14.17], [-3.75, 0.72, 14.17], [-3.75, 0.72, 17.4], [-5.0, 1.44, 17.4], [-4.99, 1.44, 20.77], [-3.74, 0.72, 20.77], [-3.75, 0.73, 24.17], [-5.0, 1.45, 24.18], [-6.24, 3.61, 7.48], [-4.99, 2.89, 7.48], [-5.01, 2.88, 10.8], [-6.27, 3.6, 10.8], [-6.26, 3.61, 14.17], [-5.0, 2.89, 14.17], [-5.0, 2.89, 17.4], [-6.26, 3.61, 17.4], [-6.24, 3.61, 20.77], [-4.99, 2.89, 20.77], [-4.99, 2.9, 24.17], [-6.25, 3.62, 24.17], [-6.24, -0.72, 7.48], [-6.24, 5.06, 7.48], [-6.27, 5.05, 10.8], [-6.27, -0.73, 10.8], [-6.26, -0.72, 14.17], [-6.26, 5.06, 14.17], [-6.26, 5.06, 17.4], [-6.26, -0.72, 17.4], [-6.24, -0.72, 20.77], [-6.24, 5.05, 20.77], [-6.25, 5.07, 24.15], [-6.25, -0.71, 24.17], [-2.49, 1.44, 7.48], [-1.23, 0.72, 7.48], [-1.26, 0.71, 10.8], [-2.51, 1.44, 10.8], [-2.5, 1.44, 14.17], [-1.25, 0.72, 14.17], [-1.25, 0.72, 17.4], [-2.5, 1.44, 17.4], [-2.49, 1.45, 20.76], [-1.24, 0.72, 20.75], [-1.25, 0.73, 24.1], [-2.5, 1.45, 24.14], [-3.74, 3.61, 7.48], [-2.49, 2.89, 7.48], [-2.51, 2.88, 10.8], [-3.76, 3.6, 10.8], [-3.75, 3.61, 14.17], [-2.5, 2.89, 14.17], [-2.5, 2.89, 17.4], [-3.75, 3.61, 17.4], [-3.74, 3.61, 20.76], [-2.49, 2.89, 20.75], [-2.5, 2.89, 24.12], [-3.75, 3.62, 24.11], [-4.99, 5.78, 7.48], [-3.74, 5.06, 7.48], [-3.76, 5.05, 10.8], [-5.01, 5.77, 10.8], [-5.0, 5.78, 14.17], [-3.75, 5.06, 14.17], [-3.75, 5.06, 17.4], [-5.0, 5.78, 17.4], [-4.99, 5.78, 20.77], [-3.74, 5.06, 20.76], [-3.75, 5.06, 24.12], [-3.75, -0.72, 24.12], [-11.24, -0.72, 7.48], [-9.99, -1.44, 7.48], [-10.02, -1.45, 10.8], [-11.27, -0.73, 10.8], [-11.26, -0.72, 14.17], [-10.01, -1.44, 14.17], [-10.01, -1.44, 17.4], [-11.26, -0.72, 17.4], [-11.25, -0.72, 20.75], [-10.0, -1.44, 20.75], [-10.0, -1.44, 24.08], [-11.25, -0.72, 24.07], [-1.23, 3.61, 7.48], [-11.24, 0.72, 7.48], [-11.27, 0.71, 10.8], [-1.26, 3.6, 10.8], [-1.25, 3.61, 14.17], [-11.26, 0.72, 14.17], [-11.26, 0.72, 17.4], [-1.25, 3.61, 17.4], [-1.24, 3.61, 20.75], [-11.25, 0.72, 20.74], [-11.25, 0.73, 24.09], [-1.25, 3.62, 24.09], [-2.49, 5.78, 7.48], [-1.23, 5.06, 7.48], [-1.26, 5.05, 10.8], [-2.51, 5.77, 10.8], [-2.5, 5.78, 14.17], [-1.25, 5.06, 14.17], [-1.25, 5.06, 17.4], [-2.5, 5.78, 17.4], [-2.49, 5.78, 20.75], [-1.24, 5.06, 20.74], [-1.25, 5.06, 24.09], [-2.5, 5.78, 24.1], [-1.55, 0.44, 48.52], [-6.7, 4.51, 48.41], [-12.25, 3.44, 48.32], [-9.01, 4.07, 47.99], [-4.83, 4.87, 47.02], [-6.06, -0.42, 46.88], [-2.55, 0.25, 46.66], [-8.18, -0.83, 46.59], [-10.27, -1.23, 46.32], [-2.16, 5.38, 46.22], [-9.17, 4.03, 45.11], [-5.95, 4.65, 44.81], [-11.55, 3.58, 44.72], [-3.45, 0.07, 44.67], [-9.31, -1.06, 42.77], [-3.14, 5.18, 42.66], [-8.69, 4.13, 42.58], [-5.48, 4.73, 42.26], [-1.23, 5.55, 41.19], [-2.53, 0.25, 41.06], [-10.23, -1.23, 40.79], [-4.6, -0.15, 40.79], [-6.67, -0.55, 40.52], [-9.84, 3.9, 40.4], [-5.59, 4.71, 39.32], [-2.37, 5.32, 39.01], [-7.94, 4.27, 38.92], [-11.13, -1.41, 38.82], [-5.69, -0.36, 36.95], [-10.77, 3.71, 36.84], [-5.07, 4.82, 36.76], [-1.86, 5.43, 36.44], [-8.86, 4.08, 35.37], [-10.16, -1.22, 35.24], [-6.6, -0.54, 34.97], [-0.97, 0.54, 34.97], [-3.04, 0.14, 34.7], [-6.22, 4.6, 34.58], [-1.96, 5.4, 33.5], [-10.01, 3.85, 33.19], [-4.31, 4.97, 33.1], [-7.51, -0.72, 33.0], [-2.11, 0.32, 31.08], [-7.15, 4.39, 31.05], [-1.49, 5.49, 30.99], [-9.51, 3.95, 30.65], [-5.28, 4.76, 29.54], [-6.54, -0.54, 29.44], [-3.01, 0.14, 29.09], [-8.63, -0.94, 29.17], [-10.75, -1.35, 28.91], [-2.61, 5.27, 28.73], [-9.68, 3.91, 27.75], [-6.46, 4.54, 27.49], [-12.0, 3.47, 27.4], [-4.01, -0.05, 27.22], [-2.17, 3.69, 48.52], [-6.07, 1.26, 48.41], [-11.63, 0.19, 48.32], [-8.38, 0.81, 47.99], [-4.21, 1.62, 47.02], [-6.68, 2.83, 46.88], [-3.18, 3.5, 46.66], [-8.8, 2.42, 46.59], [-10.89, 2.02, 46.32], [-1.53, 2.13, 46.22], [-8.55, 0.78, 45.11], [-5.33, 1.4, 44.81], [-10.92, 0.33, 44.72], [-4.08, 3.32, 44.67], [-9.94, 2.19, 42.77], [-2.51, 1.93, 42.66], [-8.07, 0.88, 42.58], [-4.85, 1.48, 42.26], [-0.6, 2.3, 41.19], [-3.15, 3.5, 41.06], [-10.85, 2.02, 40.79], [-5.22, 3.1, 40.79], [-7.29, 2.7, 40.52], [-9.21, 0.65, 40.4], [-4.96, 1.46, 39.32], [-1.75, 2.07, 39.01], [-7.31, 1.02, 38.92], [-11.76, 1.84, 38.82], [-6.32, 2.89, 36.95], [-10.15, 0.46, 36.84], [-4.44, 1.57, 36.76], [-1.23, 2.18, 36.44], [-8.24, 0.83, 35.37], [-10.79, 2.03, 35.24], [-7.23, 2.71, 34.97], [-1.6, 3.79, 34.97], [-3.67, 3.39, 34.7], [-5.59, 1.35, 34.58], [-1.34, 2.15, 33.5], [-9.38, 0.6, 33.19], [-3.69, 1.72, 33.1], [-8.14, 2.53, 33.0], [-2.74, 3.56, 31.08], [-6.53, 1.15, 31.05], [-0.87, 2.24, 30.98], [-8.88, 0.7, 30.65], [-4.65, 1.51, 29.53], [-7.17, 2.71, 29.44], [-3.63, 3.39, 29.09], [-9.26, 2.31, 29.17], [-11.38, 1.9, 28.9], [-1.98, 2.03, 28.72], [-9.05, 0.66, 27.76], [-5.83, 1.28, 27.47], [-11.36, 0.22, 27.39], [-4.65, 3.19, 27.21]], "relaxed_positions_A": [[-9.99, 1.44, 7.48], [-8.74, 0.72, 7.48], [-8.77, 0.71, 10.8], [-10.02, 1.44, 10.8], [-10.01, 1.44, 14.17], [-8.76, 0.72, 14.17], [-8.76, 0.72, 17.4], [-10.01, 1.44, 17.4], [-10.0, 1.44, 20.73], [-8.75, 0.72, 20.74], [-8.74, 0.72, 24.08], [-9.99, 1.44, 24.04], [-11.24, 3.61, 7.48], [-9.99, 2.89, 7.48], [-10.02, 2.88, 10.8], [-11.27, 3.6, 10.8], [-11.26, 3.61, 14.17], [-10.01, 2.89, 14.17], [-10.01, 2.89, 17.4], [-11.26, 3.61, 17.4], [-11.25, 3.61, 20.73], [-10.0, 2.89, 20.73], [-9.99, 2.89, 24.04], [-11.24, 3.61, 24.0], [-7.49, 1.44, 7.48], [-6.24, 0.72, 7.48], [-6.27, 0.71, 10.8], [-7.52, 1.44, 10.8], [-7.51, 1.44, 14.17], [-6.26, 0.72, 14.17], [-6.26, 0.72, 17.4], [-7.51, 1.44, 17.4], [-7.5, 1.44, 20.75], [-6.25, 0.72, 20.75], [-6.24, 0.72, 24.11], [-7.49, 1.44, 24.1], [-8.74, 3.61, 7.48], [-7.49, 2.89, 7.48], [-7.52, 2.88, 10.8], [-8.77, 3.6, 10.8], [-8.76, 3.61, 14.17], [-7.51, 2.89, 14.17], [-7.51, 2.89, 17.4], [-8.76, 3.61, 17.4], [-8.75, 3.61, 20.74], [-7.5, 2.89, 20.75], [-7.49, 2.89, 24.1], [-8.74, 3.61, 24.07], [-8.74, -0.72, 7.48], [-8.74, 5.06, 7.48], [-8.77, 5.05, 10.8], [-8.77, -0.73, 10.8], [-8.76, -0.72, 14.17], [-7.51, -1.44, 14.17], [-7.51, -1.44, 17.4], [-8.76, -0.72, 17.4], [-8.75, -0.72, 20.74], [-8.75, 5.05, 20.75], [-7.49, -1.45, 24.09], [-8.74, -0.72, 24.07], [-4.99, 1.44, 7.48], [-3.74, 0.72, 7.48], [-3.76, 0.71, 10.8], [-5.01, 1.44, 10.8], [-5.0, 1.44, 14.17], [-3.75, 0.72, 14.17], [-3.75, 0.72, 17.4], [-5.0, 1.44, 17.4], [-4.99, 1.44, 20.75], [-3.74, 0.72, 20.74], [-3.73, 0.72, 24.11], [-4.98, 1.44, 24.13], [-6.24, 3.61, 7.48], [-4.99, 2.89, 7.48], [-5.01, 2.88, 10.8], [-6.27, 3.6, 10.8], [-6.26, 3.61, 14.17], [-5.0, 2.89, 14.17], [-5.0, 2.89, 17.4], [-6.26, 3.61, 17.4], [-6.24, 3.61, 20.75], [-4.99, 2.89, 20.75], [-4.98, 2.89, 24.11], [-6.23, 3.61, 24.11], [-6.24, -0.72, 7.48], [-6.24, 5.06, 7.48], [-6.27, 5.05, 10.8], [-6.27, -0.73, 10.8], [-6.26, -0.72, 14.17], [-6.26, 5.06, 14.17], [-6.26, 5.06, 17.4], [-6.26, -0.72, 17.4], [-6.25, -0.72, 20.75], [-6.25, 5.06, 20.75], [-6.23, 5.06, 24.09], [-6.24, -0.72, 24.11], [-2.49, 1.44, 7.48], [-1.23, 0.72, 7.48], [-1.26, 0.71, 10.8], [-2.51, 1.44, 10.8], [-2.5, 1.44, 14.17], [-1.25, 0.72, 14.17], [-1.25, 0.72, 17.4], [-2.5, 1.44, 17.4], [-2.49, 1.44, 20.74], [-1.24, 0.72, 20.73], [-1.23, 0.72, 24.03], [-2.48, 1.44, 24.07], [-3.74, 3.61, 7.48], [-2.49, 2.89, 7.48], [-2.51, 2.88, 10.8], [-3.76, 3.6, 10.8], [-3.75, 3.61, 14.17], [-2.5, 2.89, 14.17], [-2.5, 2.89, 17.4], [-3.75, 3.61, 17.4], [-3.74, 3.61, 20.74], [-2.49, 2.89, 20.73], [-2.49, 2.89, 24.05], [-3.73, 3.61, 24.05], [-4.99, 5.78, 7.48], [-3.74, 5.06, 7.48], [-3.76, 5.05, 10.8], [-5.01, 5.77, 10.8], [-5.0, 5.78, 14.17], [-3.75, 5.06, 14.17], [-3.75, 5.06, 17.4], [-5.0, 5.78, 17.4], [-4.99, 5.78, 20.75], [-3.74, 5.06, 20.74], [-3.73, 5.05, 24.05], [-3.73, -0.72, 24.06], [-11.24, -0.72, 7.48], [-9.99, -1.44, 7.48], [-10.02, -1.45, 10.8], [-11.27, -0.73, 10.8], [-11.26, -0.72, 14.17], [-10.01, -1.44, 14.17], [-10.01, -1.44, 17.4], [-11.26, -0.72, 17.4], [-11.25, -0.72, 20.73], [-10.0, -1.45, 20.73], [-9.99, -1.45, 24.01], [-11.24, -0.73, 24.0], [-1.23, 3.61, 7.48], [-11.24, 0.72, 7.48], [-11.27, 0.71, 10.8], [-1.26, 3.6, 10.8], [-1.25, 3.61, 14.17], [-11.26, 0.72, 14.17], [-11.26, 0.72, 17.4], [-1.25, 3.61, 17.4], [-1.24, 3.61, 20.73], [-11.25, 0.72, 20.73], [-11.24, 0.72, 24.01], [-1.23, 3.61, 24.02], [-2.49, 5.78, 7.48], [-1.23, 5.06, 7.48], [-1.26, 5.05, 10.8], [-2.51, 5.77, 10.8], [-2.5, 5.78, 14.17], [-1.25, 5.06, 14.17], [-1.25, 5.06, 17.4], [-2.5, 5.78, 17.4], [-2.49, 5.78, 20.73], [-1.24, 5.06, 20.73], [-1.23, 5.06, 24.0], [-2.48, 5.78, 24.03], [-1.57, 0.44, 48.53], [-6.72, 4.51, 48.41], [-12.27, 3.44, 48.32], [-9.03, 4.06, 47.99], [-4.85, 4.86, 47.02], [-6.08, -0.43, 46.88], [-2.57, 0.25, 46.66], [-8.2, -0.83, 46.59], [-10.28, -1.23, 46.32], [-2.18, 5.38, 46.22], [-9.19, 4.03, 45.11], [-5.97, 4.65, 44.81], [-11.57, 3.58, 44.72], [-3.47, 0.07, 44.67], [-9.33, -1.06, 42.77], [-3.16, 5.18, 42.66], [-8.71, 4.13, 42.58], [-5.5, 4.73, 42.26], [-1.25, 5.55, 41.19], [-2.54, 0.25, 41.06], [-10.24, -1.24, 40.79], [-4.61, -0.16, 40.79], [-6.68, -0.56, 40.52], [-9.86, 3.9, 40.4], [-5.61, 4.71, 39.32], [-2.39, 5.32, 39.01], [-7.96, 4.27, 38.92], [-11.15, -1.41, 38.82], [-5.71, -0.36, 36.95], [-10.79, 3.71, 36.84], [-5.09, 4.82, 36.76], [-1.87, 5.43, 36.44], [-8.88, 4.08, 35.37], [-10.18, -1.22, 35.24], [-6.62, -0.54, 34.98], [-0.99, 0.54, 34.97], [-3.06, 0.14, 34.7], [-6.24, 4.6, 34.58], [-1.98, 5.4, 33.5], [-10.03, 3.85, 33.19], [-4.33, 4.97, 33.1], [-7.53, -0.72, 33.0], [-2.12, 0.32, 31.09], [-7.19, 4.4, 31.05], [-1.5, 5.49, 30.94], [-9.53, 3.95, 30.64], [-5.3, 4.76, 29.54], [-6.57, -0.54, 29.44], [-3.03, 0.14, 29.11], [-8.65, -0.94, 29.16], [-10.76, -1.34, 28.89], [-2.62, 5.28, 28.76], [-9.69, 3.92, 27.75], [-6.46, 4.54, 27.48], [-12.01, 3.48, 27.37], [-4.01, -0.05, 27.23], [-2.19, 3.69, 48.53], [-6.09, 1.26, 48.41], [-11.65, 0.19, 48.32], [-8.4, 0.81, 47.99], [-4.23, 1.61, 47.02], [-6.7, 2.83, 46.88], [-3.2, 3.5, 46.66], [-8.82, 2.42, 46.59], [-10.91, 2.02, 46.32], [-1.55, 2.13, 46.22], [-8.57, 0.78, 45.11], [-5.35, 1.4, 44.81], [-10.94, 0.33, 44.72], [-4.1, 3.32, 44.67], [-9.96, 2.19, 42.77], [-2.53, 1.93, 42.66], [-8.08, 0.88, 42.58], [-4.87, 1.48, 42.26], [-0.62, 2.3, 41.19], [-3.17, 3.5, 41.06], [-10.87, 2.02, 40.79], [-5.24, 3.1, 40.79], [-7.31, 2.7, 40.52], [-9.23, 0.65, 40.4], [-4.98, 1.46, 39.32], [-1.77, 2.07, 39.01], [-7.33, 1.02, 38.92], [-11.78, 1.84, 38.82], [-6.33, 2.89, 36.95], [-10.17, 0.46, 36.84], [-4.46, 1.57, 36.76], [-1.25, 2.18, 36.44], [-8.26, 0.83, 35.37], [-10.81, 2.03, 35.24], [-7.25, 2.71, 34.98], [-1.62, 3.79, 34.97], [-3.69, 3.39, 34.7], [-5.61, 1.35, 34.58], [-1.36, 2.15, 33.5], [-9.4, 0.6, 33.19], [-3.71, 1.72, 33.1], [-8.15, 2.53, 33.0], [-2.75, 3.57, 31.09], [-6.57, 1.15, 31.04], [-0.87, 2.24, 30.94], [-8.9, 0.7, 30.64], [-4.67, 1.51, 29.54], [-7.19, 2.72, 29.44], [-3.65, 3.39, 29.11], [-9.27, 2.32, 29.16], [-11.39, 1.91, 28.89], [-1.99, 2.03, 28.75], [-9.06, 0.67, 27.75], [-5.82, 1.29, 27.46], [-11.38, 0.23, 27.36], [-4.64, 3.21, 27.23]], "largest_force_eV_per_A": 0.03}, "run_times": ["structure search with the learned potential PET-MAD and D3 (280 atoms): 1,719 s on 16 vCPUs (AMD EPYC).", "r²SCAN+rVV10 potentials and edges of a bulk crystal in our DFT code, 2 runs (4 to 14 atoms): 3 to 8 s each on 16 vCPUs (AMD EPYC).", "HSE06 band edges of a bulk crystal in our DFT code, 2 runs (4 to 14 atoms): 4 to 11 s each on 16 vCPUs (AMD EPYC, Intel Xeon).", "r²SCAN+rVV10 relaxation of a slab in our DFT code, 3 runs (112 to 280 atoms): 103 to 939 s each on 16 vCPUs (Intel Xeon).", "r²SCAN+rVV10 single point of a slab in our DFT code, 3 runs (112 to 280 atoms): 70 to 255 s each on 16 vCPUs (Intel Xeon)."]}